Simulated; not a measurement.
{"series": "On surfaces of AlF₃, a metal atom takes 1 NMe₃", "what_changes": "the face or the site", "about": "These values are gathered from the members' own records, and the series may have further members that aren't given here. A pair of members is compared in the methods that have both. The methods disagree on it if two put it in opposite orders, each by more than any stated margin, and it's otherwise too close to tell if one is within that margin. Signs are counted likewise. A percentage is null where the mean size is within the margin. Agreement between methods doesn't show that they're right.", "quantities": [{"quantity": "the energy to take up the last ligand, in eV", "methods_and_checks": ["A model of a step in thermal atomic layer etching. Materials and reagents are varied systematically, so this pair needn't be a known or workable etch. Each value is the energy of its equation's right side less the left, so a large positive one is a very unfavourable step. What isn't in square brackets is a gas. Each gas is the one written molecule, though some would condense or form dimers, as those of Al and Ga do strongly. Plane-wave PAW DFT, with no zero-point terms. Learned potentials proposed the structures, r²SCAN+rVV10 converged them, and any other method is a single point on those. RPBE has no dispersion term, so can put a state that dispersion binds, as it does a large adsorbed molecule, far too high. This sort of step hasn't been checked against measurements on surfaces. With two or more ligands on the atom, one search alone can miss a far lower form. "], "members": [{"member": "α-AlF₃(01-12) at its fivefold site", "note": "[surface] + NMe₃ → [Al with 1 NMe₃]. NMe₃ is trimethylamine.", "r²SCAN+rVV10": -1.9, "HSE06-D3(BJ)": -1.71, "rev-vdW-DF2": -1.6, "RPBE": -0.36, "ωB97M-V": -1.89}, {"member": "α-AlF₃(01-12) at its sixfold site", "note": "[surface] + NMe₃ → [Al with 1 NMe₃]. With 1 NMe₃, 1 of the surface's own F has gone to a new site, and that state's energy includes this, on which the methods can differ much. NMe₃ is trimethylamine. By a learned potential, the surface with 1 NMe₃ on its Al atom is metastable by about 0.3 eV.", "r²SCAN+rVV10": -1.72, "HSE06-D3(BJ)": -1.54, "rev-vdW-DF2": -1.48, "RPBE": -0.35, "ωB97M-V": -1.72}, {"member": "α-AlF₃(01-12) with one added AlF₃ unit", "note": "[surface] + NMe₃ → [Al with 1 NMe₃]. NMe₃ is trimethylamine. By a learned potential, the surface with 1 NMe₃ on its Al atom is metastable by about 0.5 eV.", "r²SCAN+rVV10": -1.23, "HSE06-D3(BJ)": -1.21, "rev-vdW-DF2": -1.24, "RPBE": -0.79, "ωB97M-V": -1.27}], "agreement": {"margin": 0.03, "all methods but RPBE": {"on_each_member's_sign": {"agree": 3, "disagree": 0}, "on_each_pair's_order": {"agree": 3, "disagree": 0}}, "all methods": {"on_each_member's_sign": {"agree": 3, "disagree": 0}, "on_each_pair's_order": {"agree": 0, "disagree": 2, "too_close_to_tell": 1}}, "HSE06-D3(BJ) against r²SCAN+rVV10": {"on_each_member's_sign": {"agree": 3, "disagree": 0}, "on_each_pair's_order": {"agree": 3, "disagree": 0}, "mean_difference": 0.13, "mean_absolute_difference_as_percent_of_the_mean_size": 8.0, "mean_absolute_difference_in_changes_between_members_as_percent_of_their_mean_size": 25.4}, "rev-vdW-DF2 against r²SCAN+rVV10": {"on_each_member's_sign": {"agree": 3, "disagree": 0}, "on_each_pair's_order": {"agree": 3, "disagree": 0}, "mean_difference": 0.177, "mean_absolute_difference_as_percent_of_the_mean_size": 11.3, "mean_absolute_difference_in_changes_between_members_as_percent_of_their_mean_size": 46.3}, "ωB97M-V against r²SCAN+rVV10": {"on_each_member's_sign": {"agree": 3, "disagree": 0}, "on_each_pair's_order": {"agree": 3, "disagree": 0}, "mean_difference": -0.01, "mean_absolute_difference_as_percent_of_the_mean_size": 1.0, "mean_absolute_difference_in_changes_between_members_as_percent_of_their_mean_size": 7.5}, "RPBE against r²SCAN+rVV10": {"on_each_member's_sign": {"agree": 3, "disagree": 0}, "on_each_pair's_order": {"agree": 0, "disagree": 2, "too_close_to_tell": 1}, "mean_difference": 1.12, "mean_absolute_difference_as_percent_of_the_mean_size": 69.1, "mean_absolute_difference_in_changes_between_members_as_percent_of_their_mean_size": 164.2}}}, {"quantity": "the energy for the atom to leave with its ligands, in eV", "methods_and_checks": ["A model of a step in thermal atomic layer etching. Materials and reagents are varied systematically, so this pair needn't be a known or workable etch. Each value is the energy of its equation's right side less the left, so a large positive one is a very unfavourable step. What isn't in square brackets is a gas. Each gas is the one written molecule, though some would condense or form dimers, as those of Al and Ga do strongly. Plane-wave PAW DFT, with no zero-point terms. Learned potentials proposed the structures, r²SCAN+rVV10 converged them, and any other method is a single point on those. RPBE has no dispersion term, so can put a state that dispersion binds, as it does a large adsorbed molecule, far too high. This sort of step hasn't been checked against measurements on surfaces. With two or more ligands on the atom, one search alone can miss a far lower form. "], "members": [{"member": "α-AlF₃(01-12) at its fivefold site", "note": "[Al with 1 NMe₃] → [vacancy] + AlF₃(NMe₃). In r²SCAN+rVV10 the vacancy can heal by 0.7 eV.", "r²SCAN+rVV10": 5.47, "HSE06-D3(BJ)": 4.94, "rev-vdW-DF2": 4.46, "RPBE": 2.1, "ωB97M-V": 5.3}, {"member": "α-AlF₃(01-12) at its sixfold site", "note": "[Al with 1 NMe₃] → [vacancy] + AlF₃(NMe₃). With 1 NMe₃, 1 of the surface's own F has gone to a new site, and that state's energy includes this, on which the methods can differ much. By a learned potential, the surface with 1 NMe₃ on its Al atom is metastable by about 0.3 eV. In r²SCAN+rVV10 the vacancy can heal by 0.8 eV.", "r²SCAN+rVV10": 5.36, "HSE06-D3(BJ)": 4.84, "rev-vdW-DF2": 4.39, "RPBE": 2.17, "ωB97M-V": 5.18}, {"member": "α-AlF₃(01-12) with one added AlF₃ unit", "note": "[Al with 1 NMe₃] → [vacancy] + AlF₃(NMe₃). By a learned potential, the surface with 1 NMe₃ on its Al atom is metastable by about 0.5 eV.", "r²SCAN+rVV10": 2.62, "HSE06-D3(BJ)": 2.4, "rev-vdW-DF2": 2.19, "RPBE": 1.1, "ωB97M-V": 2.53}], "agreement": {"margin": 0.03, "all methods but RPBE": {"on_each_member's_sign": {"agree": 3, "disagree": 0}, "on_each_pair's_order": {"agree": 3, "disagree": 0}}, "all methods": {"on_each_member's_sign": {"agree": 3, "disagree": 0}, "on_each_pair's_order": {"agree": 2, "disagree": 1}}, "HSE06-D3(BJ) against r²SCAN+rVV10": {"on_each_member's_sign": {"agree": 3, "disagree": 0}, "on_each_pair's_order": {"agree": 3, "disagree": 0}, "mean_difference": -0.423, "mean_absolute_difference_as_percent_of_the_mean_size": 9.4, "mean_absolute_difference_in_changes_between_members_as_percent_of_their_mean_size": 10.9}, "rev-vdW-DF2 against r²SCAN+rVV10": {"on_each_member's_sign": {"agree": 3, "disagree": 0}, "on_each_pair's_order": {"agree": 3, "disagree": 0}, "mean_difference": -0.803, "mean_absolute_difference_as_percent_of_the_mean_size": 17.9, "mean_absolute_difference_in_changes_between_members_as_percent_of_their_mean_size": 20.4}, "ωB97M-V against r²SCAN+rVV10": {"on_each_member's_sign": {"agree": 3, "disagree": 0}, "on_each_pair's_order": {"agree": 3, "disagree": 0}, "mean_difference": -0.147, "mean_absolute_difference_as_percent_of_the_mean_size": 3.3, "mean_absolute_difference_in_changes_between_members_as_percent_of_their_mean_size": 3.2}, "RPBE against r²SCAN+rVV10": {"on_each_member's_sign": {"agree": 3, "disagree": 0}, "on_each_pair's_order": {"agree": 2, "disagree": 1}, "mean_difference": -2.69, "mean_absolute_difference_as_percent_of_the_mean_size": 60.1, "mean_absolute_difference_in_changes_between_members_as_percent_of_their_mean_size": 64.9}}}, {"quantity": "the energy of the whole removal from this site, in eV", "methods_and_checks": ["A model of a step in thermal atomic layer etching. Materials and reagents are varied systematically, so this pair needn't be a known or workable etch. Each value is the energy of its equation's right side less the left, so a large positive one is a very unfavourable step. What isn't in square brackets is a gas. Each gas is the one written molecule, though some would condense or form dimers, as those of Al and Ga do strongly. Plane-wave PAW DFT, with no zero-point terms. Learned potentials proposed the structures, r²SCAN+rVV10 converged them, and any other method is a single point on those. RPBE has no dispersion term, so can put a state that dispersion binds, as it does a large adsorbed molecule, far too high. This sort of step hasn't been checked against measurements on surfaces. With two or more ligands on the atom, one search alone can miss a far lower form. "], "members": [{"member": "α-AlF₃(01-12) at its fivefold site", "note": "[surface] + NMe₃ → [vacancy] + AlF₃(NMe₃). In r²SCAN+rVV10 the vacancy can heal by 0.7 eV.", "r²SCAN+rVV10": 3.57, "HSE06-D3(BJ)": 3.23, "rev-vdW-DF2": 2.86, "RPBE": 1.73, "ωB97M-V": 3.4}, {"member": "α-AlF₃(01-12) at its sixfold site", "note": "[surface] + NMe₃ → [vacancy] + AlF₃(NMe₃). In r²SCAN+rVV10 the vacancy can heal by 0.8 eV.", "r²SCAN+rVV10": 3.63, "HSE06-D3(BJ)": 3.3, "rev-vdW-DF2": 2.91, "RPBE": 1.82, "ωB97M-V": 3.46}, {"member": "α-AlF₃(01-12) with one added AlF₃ unit", "note": "[surface] + NMe₃ → [vacancy] + AlF₃(NMe₃).", "r²SCAN+rVV10": 1.39, "HSE06-D3(BJ)": 1.19, "rev-vdW-DF2": 0.95, "RPBE": 0.31, "ωB97M-V": 1.26}], "agreement": {"margin": 0.03, "all methods but RPBE": {"on_each_member's_sign": {"agree": 3, "disagree": 0}, "on_each_pair's_order": {"agree": 3, "disagree": 0}}, "all methods": {"on_each_member's_sign": {"agree": 3, "disagree": 0}, "on_each_pair's_order": {"agree": 3, "disagree": 0}}, "HSE06-D3(BJ) against r²SCAN+rVV10": {"on_each_member's_sign": {"agree": 3, "disagree": 0}, "on_each_pair's_order": {"agree": 3, "disagree": 0}, "mean_difference": -0.29, "mean_absolute_difference_as_percent_of_the_mean_size": 10.1, "mean_absolute_difference_in_changes_between_members_as_percent_of_their_mean_size": 6.2}, "rev-vdW-DF2 against r²SCAN+rVV10": {"on_each_member's_sign": {"agree": 3, "disagree": 0}, "on_each_pair's_order": {"agree": 3, "disagree": 0}, "mean_difference": -0.623, "mean_absolute_difference_as_percent_of_the_mean_size": 21.8, "mean_absolute_difference_in_changes_between_members_as_percent_of_their_mean_size": 12.5}, "ωB97M-V against r²SCAN+rVV10": {"on_each_member's_sign": {"agree": 3, "disagree": 0}, "on_each_pair's_order": {"agree": 3, "disagree": 0}, "mean_difference": -0.157, "mean_absolute_difference_as_percent_of_the_mean_size": 5.5, "mean_absolute_difference_in_changes_between_members_as_percent_of_their_mean_size": 1.8}, "RPBE against r²SCAN+rVV10": {"on_each_member's_sign": {"agree": 3, "disagree": 0}, "on_each_pair's_order": {"agree": 3, "disagree": 0}, "mean_difference": -1.58, "mean_absolute_difference_as_percent_of_the_mean_size": 55.1, "mean_absolute_difference_in_changes_between_members_as_percent_of_their_mean_size": 33.9}}}]}